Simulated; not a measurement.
{"material": "Pnma YAlO₃(001) on P-31m SrSb₂O₆(10-11)", "family": "junctions of semiconductors and insulators", "design": {"substrate": "SrSb2O6", "film": "YAlO3", "fit": 1}, "method": "One abrupt interface between two stoichiometric slabs in vacuum, at 0 K, with the film strained to the substrate. Indices are on the axes of each space group's standard setting. Each crystal was relaxed beforehand in r²SCAN+rVV10 in VASP. The learned potential PET-MAD ranked its faces and endings, and with D3 chose the arrangement, and but for magnetic metals and some other magnets set the film's thinning and inner displacements and each slab's far face, which DFT holds as they are. r²SCAN+rVV10 in our DFT code (PAW, 480 eV, dipole correction) relaxed up to 6 Å on each side of the interface, and the same atoms of each slab alone, for up to three pairs of endings. The values are those of the pair with the highest work of separation less the cost of its two cuts, which is the potential's less what the bare slabs gain in DFT. Band edges are those of the unstrained bulk crystals in HSE06, plus any spin–orbit shift from r²SCAN in VASP, lined up by the atoms' potentials in each slab's middle, and followed to the interface along any field there.", "check_against_measurements": {"summary": "The valence offsets were compared with published measurements on 103 pairs, whatever face was measured, and the conduction offsets on 40, many of them derived from measured gaps. They were 0.91 and 0.93 eV off (root mean square). Half of the valence offsets were within 0.38 eV, but 19 missed by over 1 eV, and the worst by 3.9 eV. Sorted afterwards, those with a face that is said to be made neutral by a partly filled plane, or with a warning of a field, did no better than predicting no change, and those with a gap of over 6 eV were about 1.2 eV off. The work and the dipole are unchecked. About a fifth of the library was added after this comparison: most of its magnets, ordered alloys and semimetals, every crystal of over 24 atoms, and those with Pr, Nd or a noble gas.", "properties": {"valence offset": {"bar": "missed, with a mean error in a change of 0.92 eV, against a bar of 0.35 and 1.76 for predicting no change", "least_change_taken_as_resolved": "0.95 eV"}, "conduction offset": {"bar": "missed, with a mean error in a change of 0.70 eV, against a bar of 0.35 and 1.42 for predicting no change", "least_change_taken_as_resolved": "0.95 eV"}}}, "warnings": ["Nothing tests how far the two crystals would react in time, or whether this interface could be grown. Other faces, endings or oxygen contents can give very different values."], "caution": "Some of these results are doubtful; see the notes after them.", "substrate": {"formula": "SrSb2O6", "space_group": "P-31m", "lattice_lengths_A": [5.286, 5.286, 5.347], "face": "(10-11)", "cells_in_the_ending": 1, "outer_planes_before_relaxing": "O₂, SbO at 0.7 Å, SrO at 1.3 Å, Sb at 1.7 Å", "on_the_relaxed_bare_face": "each element's outermost atom lies at a depth of 0.0 Å for O, 0.7 Å for Sb and 1.0 Å for Sr", "hse06_gap_eV": 4.86, "r2scan_rvv10_gap_without_spin_orbit_coupling_eV": 3.7, "spin_orbit_coupling_included": true, "bare_ionisation_energy_eV": 8.78, "bare_electron_affinity_eV": 3.93}, "film": {"formula": "YAlO3", "space_group": "Pnma", "lattice_lengths_A": [5.308, 7.359, 5.168], "face": "(001)", "cells_in_the_ending": 1, "outer_planes_before_relaxing": "O₂, O at 0.6 Å, Y₂Al₂ at 1.1 Å, O at 1.5 Å", "on_the_relaxed_bare_face": "each element's outermost atom lies at a depth of 0.0 Å for O, 0.6 Å for Y and 0.9 Å for Al", "note": "The lattice lengths are the unstrained crystal's, and the bare levels the strained film's.", "hse06_gap_eV": 7.36, "r2scan_rvv10_gap_without_spin_orbit_coupling_eV": 6.24, "spin_orbit_coupling_included": true, "bare_ionisation_energy_eV": 7.69, "bare_electron_affinity_eV": 0.33}, "fit": "2 cells of YAlO₃(001) on 2 of SrSb₂O₆(10-11), with [100] along [1-210], in 74.4 Å² and 248 atoms; the film is strained by −0.4% and −4.3% in the plane and +1.8% along its normal", "values": {"valence_offset_eV": 1.22, "conduction_offset_eV": 3.72, "work_of_separation_J_per_m2": 1.19, "shortest_distance_across_A": 1.9, "interface_dipole_eV": 0.13, "alignment": "staggered (type II), with the lower conduction edge in SrSb₂O₆ and the higher valence edge in YAlO₃"}, "standard_errors": {}, "definitions": {"valence_offset_eV": "The film's valence edge less the substrate's.", "conduction_offset_eV": "The film's conduction edge less the substrate's.", "work_of_separation_J_per_m2": "The energy to part the interface into two relaxed slabs, with the film still strained.", "shortest_distance_across_A": "The shortest distance between an atom of the substrate and one of the film.", "interface_dipole_eV": "How far joining raises the film's levels against the substrate's, from where a common vacuum level puts them."}, "search": ["the learned potential PET-MAD, with D3's dispersion, relaxed 48 placings of 2 pairs of endings, and has a work of separation of 1.28 J/m² for this one", "SrSb₂O₆ ends, before relaxing and in one cell of its face, in O₂, SbO at 0.7 Å, SrO at 1.3 Å, Sb at 1.7 Å", "YAlO₃ ends, before relaxing and in one cell of its face, in O₂, O at 0.6 Å, Y₂Al₂ at 1.1 Å, O at 1.5 Å"], "other_endings": ["in the same DFT with YAlO₃ ending in O, O at 0.5 Å, O at 1.1 Å, Y₂Al₂ at 1.5 Å (the cut goes through a plane of O₂, and leaves it partly filled, with O), which ranks 0.15 J/m² behind: valence offset +1.18 eV, conduction offset +3.68 eV, dipole +0.45 eV and work of separation 1.20 J/m², with a bare ionisation energy of 8.05 eV for YAlO₃ and Al–O nearest across (its joined cell's furthest atom, of O, moved 2.47 Å; less sure, for a rearranged joined cell and a rearranged bare slab)"], "bonding": "shortest distance across 1.90 Å (Al–O, the film's atom first); contacts within 1.17 times their covalent radii and 0.7 Å of both atoms' shortest: Al–O 1.3 per nm² at 1.90 Å, O–Sb 2.7 per nm² at 1.98–2.09 Å, Y–O 5.4 per nm² at 2.26–2.49 Å, O–Sr 1.3 per nm² at 2.51 Å", "structure": {"cell_A": [[5.286, 0.0, 0.0], [0.0, 14.079, 0.0], [0.0, 0.0, 51.84]], "symbols": "O O Sb O Sr O Sb O O O O Sb O Sr O Sb O O O O Sb O Sr O Sb O O O O Sb O Sr O Sb O O O O Sb O Sr O Sb O O O O Sb O Sr O Sb O O O O Sb O Sr O Sb O O O O Sb O Sr O Sb O O O O Sb O Sr O Sb O O O O Sb O Sr O Sb O O O O Sb O Sr O Sb O O O O Sb O Sr O Sb O O O O O Y Al Al Y O O O O O O Y Al Al Y O O O O O O Y Al Al Y O O O O O O Y Al Al Y O O O O O O Y Al Al Y O O O O O O Y Al Al Y O O O O O O Y Al Al Y O O O O O O Y Al Al Y O O O O O O Y Al Al Y O O O O O O Y Al Al Y O O O O O O Y Al Al Y O O O O O O Y Al Al Y O O O O O O Y Al Al Y O O O O O O Y Al Al Y O O O", "substrate_atoms": 108, "positions_from_the_learned_potential_A": [[3.73, 3.11, 6.53], [4.78, 0.35, 6.57], [5.24, 2.03, 7.22], [0.98, 3.77, 7.26], [0.15, 6.21, 7.59], [1.72, 1.43, 7.96], [2.66, 3.19, 8.18], [3.3, 5.04, 8.62], [4.27, 2.21, 8.91], [0.99, 6.16, 9.94], [1.96, 3.38, 10.05], [2.64, 5.19, 10.51], [3.63, 6.9, 10.82], [0.02, 2.18, 11.15], [4.29, 4.48, 11.4], [0.0, 6.19, 11.68], [3.29, 0.98, 12.12], [1.65, 5.22, 12.25], [1.0, 2.1, 13.43], [4.64, 6.34, 13.56], [2.64, 1.13, 14.0], [3.64, 2.84, 14.29], [2.64, 5.15, 14.58], [4.29, 0.42, 14.87], [0.0, 2.12, 15.16], [0.65, 3.96, 15.6], [1.65, 1.15, 15.73], [3.64, 5.08, 16.91], [4.64, 2.28, 17.04], [5.29, 4.11, 17.48], [1.0, 5.81, 17.77], [2.64, 1.09, 18.06], [1.65, 3.4, 18.35], [2.64, 5.1, 18.64], [3.29, 6.93, 19.08], [4.29, 4.13, 19.21], [3.64, 1.02, 20.39], [1.99, 5.25, 20.52], [5.29, 0.05, 20.96], [0.96, 1.76, 21.21], [5.23, 4.1, 21.51], [4.31, 6.38, 21.85], [2.61, 1.05, 22.06], [3.08, 2.96, 22.47], [4.26, 0.14, 22.69], [0.58, 3.9, 24.21], [1.82, 1.24, 23.91], [2.34, 3.09, 24.28], [3.17, 4.8, 24.6], [0.01, 14.03, 24.88], [3.84, 2.4, 25.32], [4.61, 4.19, 25.85], [4.73, 6.02, 26.36], [0.57, 3.35, 27.02], [1.09, 10.15, 6.53], [2.14, 7.38, 6.57], [2.6, 9.07, 7.22], [3.63, 10.81, 7.26], [2.79, 13.25, 7.59], [4.36, 8.47, 7.96], [0.02, 10.23, 8.18], [0.66, 12.08, 8.62], [1.63, 9.25, 8.91], [3.63, 13.19, 9.94], [4.6, 10.42, 10.05], [0.0, 12.23, 10.51], [0.99, 13.94, 10.82], [2.66, 9.22, 11.15], [1.65, 11.52, 11.4], [2.64, 13.23, 11.68], [0.65, 8.02, 12.12], [4.29, 12.25, 12.25], [3.64, 9.14, 13.43], [1.99, 13.38, 13.56], [5.29, 8.17, 14.0], [1.0, 9.87, 14.29], [-0.0, 12.19, 14.58], [1.65, 7.46, 14.87], [2.64, 9.16, 15.16], [3.29, 11.0, 15.6], [4.29, 8.19, 15.73], [1.0, 12.12, 16.91], [1.99, 9.31, 17.04], [2.64, 11.15, 17.48], [3.64, 12.85, 17.77], [-0.0, 8.12, 18.06], [4.29, 10.44, 18.35], [0.0, 12.14, 18.64], [0.65, 13.97, 19.08], [1.65, 11.17, 19.21], [1.0, 8.06, 20.39], [4.64, 12.29, 20.52], [2.64, 7.09, 20.96], [3.66, 8.79, 21.29], [2.72, 11.09, 21.54], [1.63, 13.42, 21.86], [0.04, 8.08, 22.14], [0.79, 9.91, 22.55], [1.68, 7.09, 22.7], [3.91, 11.08, 23.88], [4.8, 8.28, 24.06], [0.27, 10.1, 24.45], [1.25, 11.84, 24.81], [2.81, 7.19, 25.16], [1.94, 9.45, 25.27], [2.95, 11.14, 25.63], [3.71, 12.84, 26.05], [4.62, 10.09, 26.21], [4.82, 4.17, 45.31], [4.82, 7.55, 45.31], [1.58, 2.34, 45.0], [3.8, 5.86, 44.38], [1.1, 7.7, 44.38], [1.1, 4.03, 44.38], [3.82, 2.34, 44.65], [1.52, 5.86, 44.4], [2.8, 3.87, 43.27], [2.8, 0.82, 43.27], [0.26, 3.82, 42.79], [0.26, 0.86, 42.79], [4.15, 5.86, 42.19], [1.61, 2.34, 41.76], [3.99, 7.63, 41.75], [3.99, 4.09, 41.76], [1.14, 5.86, 41.75], [3.86, 2.34, 41.3], [2.47, 4.42, 40.63], [2.47, 7.3, 40.63], [5.11, 4.41, 40.21], [5.11, 7.31, 40.21], [1.25, 2.34, 39.56], [3.74, 5.86, 39.15], [1.36, 7.62, 39.11], [1.36, 4.1, 39.11], [4.27, 2.34, 39.08], [1.47, 5.86, 38.67], [2.9, 3.79, 38.01], [2.9, 0.89, 38.01], [0.26, 3.79, 37.58], [0.26, 0.89, 37.58], [4.12, 5.86, 36.93], [1.63, 2.34, 36.52], [4.01, 7.62, 36.48], [4.01, 4.1, 36.48], [1.1, 5.86, 36.45], [3.9, 2.34, 36.04], [2.47, 4.41, 35.38], [2.47, 7.31, 35.38], [5.11, 4.41, 34.95], [5.11, 7.31, 34.95], [1.25, 2.34, 34.3], [3.74, 5.86, 33.89], [1.36, 7.62, 33.85], [1.36, 4.1, 33.85], [4.27, 2.34, 33.82], [1.47, 5.86, 33.41], [2.91, 3.81, 32.77], [2.92, 0.87, 32.81], [0.26, 3.79, 32.34], [0.26, 0.88, 32.35], [4.14, 5.87, 31.66], [1.63, 2.34, 31.26], [4.01, 7.63, 31.23], [4.02, 4.1, 31.2], [1.11, 5.8, 31.12], [3.9, 2.32, 30.83], [2.52, 4.35, 30.11], [2.44, 7.38, 30.24], [5.17, 4.37, 29.69], [5.14, 7.37, 29.64], [1.33, 2.28, 29.03], [3.87, 5.9, 28.49], [1.52, 7.58, 28.69], [1.53, 4.06, 28.48], [4.3, 2.36, 28.64], [1.52, 5.85, 28.24], [3.24, 3.96, 27.48], [3.09, 0.78, 27.8], [4.82, 11.21, 45.31], [4.82, 0.51, 45.31], [1.58, 9.38, 45.0], [3.8, 12.9, 44.38], [1.1, 0.66, 44.38], [1.1, 11.06, 44.38], [3.82, 9.38, 44.65], [1.52, 12.9, 44.4], [2.8, 10.91, 43.27], [2.8, 7.86, 43.27], [0.26, 10.86, 42.79], [0.26, 7.9, 42.79], [4.15, 12.9, 42.19], [1.61, 9.38, 41.76], [3.99, 0.59, 41.75], [3.99, 11.13, 41.76], [1.14, 12.9, 41.75], [3.86, 9.38, 41.3], [2.47, 11.46, 40.63], [2.47, 0.26, 40.63], [5.11, 11.45, 40.21], [5.11, 0.28, 40.21], [1.25, 9.38, 39.56], [3.74, 12.9, 39.15], [1.36, 0.58, 39.11], [1.36, 11.14, 39.11], [4.27, 9.38, 39.08], [1.47, 12.9, 38.67], [2.9, 10.83, 38.01], [2.9, 7.93, 38.01], [0.26, 10.83, 37.58], [0.26, 7.93, 37.58], [4.12, 12.9, 36.93], [1.63, 9.38, 36.52], [4.01, 0.58, 36.48], [4.01, 11.14, 36.48], [1.1, 12.9, 36.45], [3.9, 9.38, 36.04], [2.47, 11.45, 35.38], [2.47, 0.27, 35.38], [5.11, 11.45, 34.95], [5.11, 0.27, 34.95], [1.25, 9.38, 34.3], [3.74, 12.9, 33.89], [1.36, 0.58, 33.85], [1.36, 11.14, 33.85], [4.27, 9.38, 33.82], [1.47, 12.9, 33.41], [2.89, 10.83, 32.77], [2.92, 7.94, 32.79], [0.24, 10.82, 32.32], [0.25, 7.95, 32.33], [4.13, 12.88, 31.7], [1.59, 9.37, 31.23], [4.01, 0.55, 31.24], [3.96, 11.15, 31.2], [1.05, 12.89, 31.25], [3.86, 9.39, 30.76], [2.37, 11.42, 30.19], [2.44, 0.21, 30.3], [5.04, 11.43, 29.62], [5.14, 0.3, 29.72], [1.12, 9.4, 28.82], [4.01, 12.97, 28.26], [1.58, 0.52, 28.76], [1.36, 11.25, 28.71], [4.16, 9.39, 28.49], [1.09, 12.97, 28.01], [2.76, 11.0, 27.62], [2.98, 7.84, 27.64]], "relaxed_positions_A": [[3.73, 3.11, 6.53], [4.78, 0.35, 6.57], [5.24, 2.03, 7.22], [0.98, 3.77, 7.26], [0.15, 6.21, 7.59], [1.72, 1.43, 7.96], [2.66, 3.19, 8.18], [3.3, 5.04, 8.62], [4.27, 2.21, 8.91], [0.99, 6.16, 9.94], [1.96, 3.38, 10.05], [2.64, 5.19, 10.51], [3.63, 6.9, 10.82], [0.02, 2.18, 11.15], [4.29, 4.48, 11.4], [0.0, 6.19, 11.68], [3.29, 0.98, 12.12], [1.65, 5.22, 12.25], [1.0, 2.1, 13.43], [4.64, 6.34, 13.56], [2.64, 1.13, 14.0], [3.64, 2.84, 14.29], [2.64, 5.15, 14.58], [4.29, 0.42, 14.87], [0.0, 2.12, 15.16], [0.65, 3.96, 15.6], [1.65, 1.15, 15.73], [3.64, 5.08, 16.91], [4.64, 2.28, 17.04], [5.29, 4.11, 17.48], [1.0, 5.81, 17.77], [2.64, 1.09, 18.06], [1.65, 3.4, 18.35], [2.64, 5.1, 18.64], [3.29, 6.93, 19.08], [4.29, 4.13, 19.21], [3.64, 1.02, 20.39], [1.99, 5.25, 20.52], [5.29, 0.05, 20.96], [0.96, 1.75, 21.19], [5.23, 4.1, 21.56], [4.31, 6.38, 21.82], [2.61, 1.05, 22.06], [3.07, 2.95, 22.45], [4.26, 0.14, 22.69], [0.59, 3.89, 24.19], [1.81, 1.23, 23.89], [2.34, 3.08, 24.27], [3.18, 4.79, 24.55], [0.04, 14.03, 24.94], [3.83, 2.39, 25.29], [4.6, 4.18, 25.84], [4.73, 6.01, 26.32], [0.58, 3.33, 26.97], [1.09, 10.15, 6.53], [2.14, 7.38, 6.57], [2.6, 9.07, 7.22], [3.63, 10.81, 7.26], [2.79, 13.25, 7.59], [4.36, 8.47, 7.96], [0.02, 10.23, 8.18], [0.66, 12.08, 8.62], [1.63, 9.25, 8.91], [3.63, 13.19, 9.94], [4.6, 10.42, 10.05], [0.0, 12.23, 10.51], [0.99, 13.94, 10.82], [2.66, 9.22, 11.15], [1.65, 11.52, 11.4], [2.64, 13.23, 11.68], [0.65, 8.02, 12.12], [4.29, 12.25, 12.25], [3.64, 9.14, 13.43], [1.99, 13.38, 13.56], [5.29, 8.17, 14.0], [1.0, 9.87, 14.29], [0.0, 12.19, 14.58], [1.65, 7.46, 14.87], [2.64, 9.16, 15.16], [3.29, 11.0, 15.6], [4.29, 8.19, 15.73], [1.0, 12.12, 16.91], [1.99, 9.31, 17.04], [2.64, 11.15, 17.48], [3.64, 12.85, 17.77], [0.0, 8.12, 18.06], [4.29, 10.44, 18.35], [0.0, 12.14, 18.64], [0.65, 13.97, 19.08], [1.65, 11.17, 19.21], [1.0, 8.06, 20.39], [4.64, 12.29, 20.52], [2.64, 7.09, 20.96], [3.66, 8.78, 21.27], [2.72, 11.08, 21.57], [1.64, 13.42, 21.83], [0.03, 8.08, 22.14], [0.78, 9.9, 22.52], [1.67, 7.08, 22.69], [3.9, 11.05, 23.86], [4.79, 8.26, 24.03], [0.26, 10.09, 24.44], [1.25, 11.82, 24.76], [2.8, 7.17, 25.19], [1.94, 9.44, 25.23], [2.94, 11.13, 25.61], [3.71, 12.81, 26.03], [4.61, 10.06, 26.18], [4.83, 4.17, 45.3], [4.83, 7.55, 45.3], [1.58, 2.34, 44.99], [3.81, 5.86, 44.37], [1.1, 7.69, 44.36], [1.1, 4.02, 44.37], [3.83, 2.34, 44.64], [1.52, 5.86, 44.38], [2.8, 3.86, 43.26], [2.8, 0.81, 43.26], [0.27, 3.82, 42.78], [0.27, 0.85, 42.78], [4.15, 5.85, 42.18], [1.61, 2.34, 41.75], [4.0, 7.62, 41.74], [4.0, 4.09, 41.74], [1.14, 5.85, 41.74], [3.87, 2.33, 41.29], [2.47, 4.42, 40.62], [2.47, 7.29, 40.62], [5.11, 4.4, 40.2], [5.11, 7.31, 40.2], [1.25, 2.33, 39.55], [3.74, 5.85, 39.14], [1.36, 7.61, 39.1], [1.36, 4.1, 39.1], [4.27, 2.34, 39.07], [1.47, 5.85, 38.66], [2.9, 3.79, 38.0], [2.9, 0.88, 38.0], [0.26, 3.79, 37.57], [0.26, 0.89, 37.57], [4.12, 5.85, 36.92], [1.63, 2.34, 36.51], [4.01, 7.61, 36.47], [4.01, 4.1, 36.47], [1.1, 5.85, 36.44], [3.9, 2.33, 36.02], [2.47, 4.4, 35.37], [2.47, 7.31, 35.37], [5.11, 4.4, 34.94], [5.11, 7.31, 34.94], [1.25, 2.33, 34.29], [3.74, 5.85, 33.88], [1.36, 7.61, 33.84], [1.36, 4.1, 33.84], [4.27, 2.34, 33.81], [1.47, 5.85, 33.39], [2.9, 3.8, 32.73], [2.92, 0.87, 32.77], [0.27, 3.78, 32.31], [0.26, 0.87, 32.33], [4.15, 5.86, 31.62], [1.63, 2.33, 31.25], [4.02, 7.62, 31.21], [4.03, 4.1, 31.18], [1.13, 5.79, 31.12], [3.9, 2.31, 30.81], [2.54, 4.35, 30.06], [2.46, 7.36, 30.19], [5.18, 4.36, 29.65], [5.15, 7.36, 29.61], [1.34, 2.28, 28.99], [3.86, 5.9, 28.48], [1.51, 7.58, 28.66], [1.51, 4.06, 28.45], [4.29, 2.35, 28.62], [1.52, 5.85, 28.17], [3.26, 3.95, 27.43], [3.09, 0.77, 27.76], [4.83, 11.21, 45.3], [4.83, 0.51, 45.3], [1.58, 9.38, 44.99], [3.81, 12.9, 44.37], [1.1, 0.65, 44.36], [1.1, 11.06, 44.37], [3.83, 9.38, 44.64], [1.52, 12.9, 44.38], [2.8, 10.9, 43.26], [2.8, 7.85, 43.26], [0.27, 10.86, 42.78], [0.27, 7.89, 42.78], [4.15, 12.89, 42.18], [1.61, 9.37, 41.75], [4.0, 0.58, 41.74], [4.0, 11.13, 41.74], [1.14, 12.89, 41.74], [3.87, 9.37, 41.29], [2.47, 11.46, 40.62], [2.47, 0.25, 40.62], [5.11, 11.44, 40.2], [5.11, 0.27, 40.2], [1.25, 9.37, 39.55], [3.74, 12.89, 39.14], [1.36, 0.57, 39.1], [1.36, 11.13, 39.1], [4.27, 9.37, 39.07], [1.47, 12.89, 38.66], [2.9, 10.82, 38.0], [2.9, 7.92, 38.0], [0.26, 10.82, 37.57], [0.26, 7.92, 37.57], [4.12, 12.89, 36.92], [1.63, 9.37, 36.51], [4.01, 0.57, 36.47], [4.01, 11.13, 36.47], [1.1, 12.89, 36.44], [3.9, 9.37, 36.02], [2.47, 11.44, 35.37], [2.47, 0.27, 35.37], [5.11, 11.44, 34.94], [5.11, 0.27, 34.94], [1.25, 9.37, 34.29], [3.74, 12.89, 33.88], [1.36, 0.57, 33.84], [1.36, 11.13, 33.84], [4.27, 9.37, 33.81], [1.47, 12.89, 33.39], [2.88, 10.82, 32.73], [2.91, 7.93, 32.75], [0.25, 10.82, 32.29], [0.26, 7.93, 32.3], [4.13, 12.87, 31.67], [1.6, 9.36, 31.23], [4.01, 0.55, 31.21], [3.97, 11.14, 31.18], [1.07, 12.89, 31.24], [3.87, 9.39, 30.74], [2.39, 11.42, 30.13], [2.46, 0.2, 30.25], [5.05, 11.42, 29.59], [5.15, 0.3, 29.69], [1.11, 9.39, 28.77], [3.99, 12.97, 28.26], [1.58, 0.51, 28.72], [1.36, 11.25, 28.68], [4.15, 9.38, 28.49], [1.07, 12.97, 27.95], [2.75, 10.99, 27.58], [2.99, 7.83, 27.6]], "largest_force_eV_per_A": 0.073}, "notes_on_the_results": {"warnings": ["The joined cell has rearranged, moving an atom of O in SrSb₂O₆ by 1.4 Å, and another search could end elsewhere.", "The crystals have begun to react or mix, and the values include that. These atoms have lost at least half of their shortest bonds to their own crystal, and are bonded to the other: 1 O of SrSb₂O₆ (from Sb to Al)."]}, "run_times": ["structure search with the learned potential PET-MAD and D3 (248 atoms): 1,092 s on 16 vCPUs (AMD EPYC).", "r²SCAN+rVV10 potentials and edges of a bulk crystal in our DFT code, 2 runs (9 to 20 atoms): 5 to 11 s each on 16 vCPUs (AMD EPYC).", "HSE06 band edges of a bulk crystal in our DFT code, 2 runs (9 to 20 atoms): 8 to 9 s each on 16 vCPUs (AMD EPYC).", "r²SCAN+rVV10 relaxation of a slab in our DFT code, 5 runs (108 to 248 atoms): 132 to 2,580 s each on 16 vCPUs (Intel Xeon).", "r²SCAN+rVV10 single point of a slab in our DFT code, 5 runs (108 to 248 atoms): 79 to 459 s each on 16 vCPUs (Intel Xeon)."]}